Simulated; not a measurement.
{"formula": "FrSnS3", "space_group": "P-1", "property": "band gap", "method": {"name": "HSE06, without phonons or spin–orbit coupling, but for the values that name the coupling", "program": "dft", "known_error": "In our tests on 150 semiconductors to which it gave 1 to 4 eV, HSE06 missed the measured gap by 0.3 eV on average, and was up to about 1 eV too narrow in ionic ones."}, "notes": ["The change that spin–orbit coupling makes to the gap is from HSE06 made self-consistent with it.", "Coordinates of k are in the reciprocal axes of the conventional cell.", "The remaining notes are on the crystal's structure and ground state.", "Nearly all the compounds of Fr from which the hull is built are copies of like elements' compounds, so a missing competing phase is likelier than usual."], "structure": {"cell": {"a": 6.831, "b": 7.164, "c": 7.698, "alpha": 93.82, "beta": 115.42, "gamma": 109.34}, "sites": [["Fr", "2i", 0.2316, 0.179, 0.3724], ["Sn", "2i", 0.2238, 0.5148, 0.9263], ["S", "2i", 0.1685, 0.6063, 0.6054], ["S", "2i", 0.2159, 0.6964, 0.1998], ["S", "2i", 0.344, 0.2312, 0.9495]], "relaxed_in": "r²SCAN+rVV10", "starting_structure": "a guess, made by putting other elements into another crystal's structure, with its cell estimated from like compounds, by learned potentials and a fit to DFT's volumes"}, "values": {"band_gap_eV": 2.75, "gap_type": "indirect", "valence_top_at": "zone-boundary point k = (0, 0, 0.5)", "conduction_bottom_at": "zone-boundary point k = (0, 0.5, 0)", "least_direct_gap_eV": 2.87, "least_direct_gap_at": "zone-boundary point k = (0, 0.5, 0)", "band_gap_with_spin_orbit_eV": 2.75, "least_direct_gap_with_spin_orbit_eV": 2.87}, "ground_state": {"method": "r²SCAN+rVV10", "program": "dft", "energy_above_hull_meV_per_atom": 0, "band_gap_eV": 2.05, "band_gap_with_spin_orbit_eV": 2.05, "magnetic_order": "none"}, "run_times": {"this_property": ["HSE06 single point with band energies, 2 runs (10 atoms): 16 s (36 k-points, bands at 6 k-points) and 16 s (12 k-points, bands at 1 k-point) on 16 vCPUs (Intel Xeon).", "HSE06+SOC single point with band energies (10 atoms, 12 k-points, bands at 1 k-point): 3.7 min on 32 vCPUs (AMD EPYC).", "Together these used 2.1 vCPU-hours."]}}